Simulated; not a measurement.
{"series": "Thermal ALD on Rh(100) from Rh(C2H4)2(acac)", "what_changes": "the co-reactant", "about": "These values are gathered from the members' own records, and the series may have further members that aren't given here. A pair of members is compared in the methods that have both. The methods disagree on it if two put it in opposite orders, each by more than any stated margin, and it's otherwise too close to tell if one is within that margin. Signs are counted likewise. A percentage is null where the mean size is within the margin. Agreement between methods doesn't show that they're right.", "quantities": [{"quantity": "the lowest temperature at which the film grows, limited or not, in K", "methods_and_checks": ["Our own mean-field simulations of thermal ALD on one face of the film, every 25 °C from 50 to 650 °C, with rate constants from plane-wave DFT: rev-vdW-DF2's structures and vibrations, and each functional's single points. Doses are 10 Pa of the precursor for 2 s and 100 Pa of each co-reactant for 10 s. optB88-vdW is close kin to rev-vdW-DF2, and RPBE has no dispersion, which can give a molecule a false barrier to landing. The model has only the film's own surface and buries free carbon only where a quantity says so, so it can miss the decomposition that ends a real window. It assumes that by-products never return, so that an uphill cycle can run, that a dose of Si or B limits itself, and that just one layer of a compound film can react in a cycle, and mixes freely. It also assumes that H and a co-reactant's own species don't crowd the precursor's, though in DFT's layers they do. Many windows rest on that, so a note gives rev-vdW-DF2's value with shared crowding where it differs. Each cycle has its own list of steps, whose choice can change a carbon-bearing precursor's growth hundreds of times, and decide whether there is any. A full layer can jam, since a step's products need their whole size in it, which can give a false lack of growth. Growth can be very sensitive to those sizes: making one residue 7% smaller cut one cycle's a hundredfold, and giving fragments that differ only in H their own sizes, in place of one, moved some onsets by over 200 K, in several functionals alike. Growth counts as the film's where it's near its composition, the precursor doesn't go on depositing with its residues, and no one foreign solid stays favoured, with over one atom a nm² of its foreign elements on the face, through all the doses (in unlimited growth, the precursor's) of the last cycle, or of most of the last ones where they swing. One usually is after some dose, so a real film may be impure. Growth doesn't count as self-limited where a longer dose of the precursor, or of a co-reactant with Al or Zn, was found to raise the deposit steeply, to several layers. All four functionals put every checked deposition from a halide, a carbonyl or RuO4 too far uphill, by about half of its enthalpy's mean size, so a lack of growth, or etching, may be false even where they agree. This model missed our pass mark against published processes (70% of each outcome right, and temperatures within 50 K, better than guessing their median and 75% in order). So did an earlier version, whose cases guided its changes. It ran at its own doses, on flat faces, and is fitted to no case, but wasn't built blind to any. Growth counted, self-limited or not, at any temperature that the paper tried, unless one foreign solid stayed favoured. The figures are rev-vdW-DF2's. Its new cases are too few for a pass. Of 6 processes that grew the metal, it grew it in 3, but all of those are just old cases with one more dose. In 6 that grew an oxide or a nitride, it grew no metal, but nothing else either. For 7 precursors, its temperatures of decomposition were a mean 219 K from the published ones (42% of the absolute temperature; +162 K with its sign), or 120 K (23%; +40 K) if their carbon can become graphite, against 85 K for guessing their median. Many of the published ones are only upper bounds, and one is disputed. On the old cases, which are no test of the changes, it grew the metal in 19 of the 24 that did (RPBE in 4, and rev-vdW-DF2 in 2 if every adsorbate crowds every other), and wrongly in 3 of the 11 that didn't. It was off by 78 K (16%; +58 K) in 18 lowest reported temperatures of growth, against 47 K for guessing, and by 267 K (50%; +255 K) in 8 of decomposition, or 126 K (24%; +37 K) with graphite, against 86 K. Temperatures outside 50 to 650 °C count as those ends, and without graphite 9 of the 15 precursors didn't decompose below 650 °C. Most of the processes that grew the metal burn the ligands of Ru, Rh or Ir, and none confirms the model's growth from a chloride, or of a silicide or an aluminide. The model also missed our pass mark on published processes for Co, Cu, Ni, Pt, W and four nitrides, with no silicide or aluminide among them. They were listed beforehand, but the model was then changed after runs on closely related cycles, and a few weren't calculated. In rev-vdW-DF2 it grew the metal in 13 of 15 that did (7 if every adsorbate crowds every other, and 4 in RPBE), though two of those were only a Cu precursor's own decomposition. The count stayed at 13 until more of nitrogen's steps were added, which made it 14, but that came after these results had been seen, so the gain is no test. It grew the metal in just 2 of 12 more that had been set aside as poorer tests. It grew a conducting nitride in 2 of 10 that did, and only from 450 °C. Of 28 that gave an oxide, another nitride or nothing, it wrongly grew the conductor in 11 (4 with that crowding), and nothing in 14. With O₂ or O₃ as the only co-reactant, all 12 processes of Co, Cu, Ni and W really gave oxides, but it gave the metal in 7. It was off by a mean 122 K (23% of the absolute temperature; +89 K with its sign) in 11 lowest reported temperatures of growth, most of all on the nitrides, against 79 K for guessing their median. In 11 temperatures of decomposition, many only bounds and none on Cu or Ni, it was off by 264 K (51%; +264 K), or 135 K (26%; +84 K) with graphite, against 66 K. Those figures count as 650 °C the 2 that didn't grow below that, and the 7 that didn't decompose (1 with graphite)."], "members": [{"member": "Al(CH3)3", "note": "None up to 923 K in rev-vdW-DF2, r²SCAN+rVV10, optB88-vdW and RPBE. The precursor's carbon has no sink in the model's main runs, so any that stays shuts the face, and limits the growth by assumption. A lack of deposition by the precursor alone, or a window's upper end, is therefore no sign that it's stable. In the other limit, if its carbon can also become graphite with no barrier, which may be too easy, the precursor alone first goes on depositing at 175 °C in rev-vdW-DF2. Only bare C atoms and chains become graphite, so any other fragments can jam the face, and delay that by over 100 K. Near or below the simulated amounts of C*, DFT's layers rebuild the face or react, so their saturation is unsure, and a real face may go on reacting."}, {"member": "B2H6", "note": "None up to 923 K in rev-vdW-DF2, r²SCAN+rVV10, optB88-vdW and RPBE. The precursor's carbon has no sink in the model's main runs, so any that stays shuts the face, and limits the growth by assumption. A lack of deposition by the precursor alone, or a window's upper end, is therefore no sign that it's stable. In the other limit, if its carbon can also become graphite with no barrier, which may be too easy, the precursor alone first goes on depositing at 175 °C in rev-vdW-DF2. Only bare C atoms and chains become graphite, so any other fragments can jam the face, and delay that by over 100 K. Near or below the simulated amounts of B*, DFT's layers rebuild the face or react, so their saturation is unsure, and a real face may go on reacting."}, {"member": "CH3OH", "note": "None up to 923 K in rev-vdW-DF2, r²SCAN+rVV10, optB88-vdW and RPBE. The precursor's carbon has no sink in the model's main runs, so any that stays shuts the face, and limits the growth by assumption. A lack of deposition by the precursor alone, or a window's upper end, is therefore no sign that it's stable. In the other limit, if its carbon can also become graphite with no barrier, which may be too easy, the precursor alone first goes on depositing at 175 °C in rev-vdW-DF2. Only bare C atoms and chains become graphite, so any other fragments can jam the face, and delay that by over 100 K."}, {"member": "H2", "note": "None up to 923 K in optB88-vdW and RPBE. With shared crowding, none. The cycles already deposit from 448 K in optB88-vdW (solid C), and only the favouring of that solid keeps this from counting. How much of it would form wasn't calculated. At 275 °C rev-vdW-DF2 favours solid C after Rh(C2H4)2(acac), by 0.66 eV an atom. The model keeps such atoms on top, for another dose to remove, so a real film may be less pure, or that solid. The precursor's carbon has no sink in the model's main runs, so any that stays shuts the face, and limits the growth by assumption. A lack of deposition by the precursor alone, or a window's upper end, is therefore no sign that it's stable. In the other limit, if its carbon can also become graphite with no barrier, which may be too easy, the precursor alone first goes on depositing at 175 °C in rev-vdW-DF2. Only bare C atoms and chains become graphite, so any other fragments can jam the face, and delay that by over 100 K.", "rev-vdW-DF2": 498.0, "r²SCAN+rVV10": 473.0}, {"member": "H2O", "note": "None up to 923 K in RPBE. With shared crowding, 798 K. The cycles already deposit from 473 K in rev-vdW-DF2 (solid C) and 448 K in optB88-vdW (solid C), and only the favouring of that solid keeps this from counting. How much of it would form wasn't calculated. At 325 °C rev-vdW-DF2 favours solid C after Rh(C2H4)2(acac), by 0.66 eV an atom. The model keeps such atoms on top, for another dose to remove, so a real film may be less pure, or that solid. The precursor's carbon has no sink in the model's main runs, so any that stays shuts the face, and limits the growth by assumption. A lack of deposition by the precursor alone, or a window's upper end, is therefore no sign that it's stable. In the other limit, if its carbon can also become graphite with no barrier, which may be too easy, the precursor alone first goes on depositing at 175 °C in rev-vdW-DF2. Only bare C atoms and chains become graphite, so any other fragments can jam the face, and delay that by over 100 K. Near or below the simulated amounts of O*, DFT's layers rebuild the face or react, so their saturation is unsure, and a real face may go on reacting.", "rev-vdW-DF2": 498.0, "r²SCAN+rVV10": 523.0, "optB88-vdW": 473.0}, {"member": "HCOOH", "note": "None up to 923 K in RPBE. With shared crowding, 773 K. The cycles already deposit from 623 K in rev-vdW-DF2 (solid C), 623 K in r²SCAN+rVV10 (solid C) and 598 K in optB88-vdW (solid C), and only the favouring of that solid keeps this from counting. How much of it would form wasn't calculated. At 400 °C rev-vdW-DF2 favours solid C after Rh(C2H4)2(acac), by 0.67 eV an atom. The model keeps such atoms on top, for another dose to remove, so a real film may be less pure, or that solid. The precursor's carbon has no sink in the model's main runs, so any that stays shuts the face, and limits the growth by assumption. A lack of deposition by the precursor alone, or a window's upper end, is therefore no sign that it's stable. In the other limit, if its carbon can also become graphite with no barrier, which may be too easy, the precursor alone first goes on depositing at 175 °C in rev-vdW-DF2. Only bare C atoms and chains become graphite, so any other fragments can jam the face, and delay that by over 100 K. At 300 °C in optB88-vdW the cycles don't settle, but swing, and their mean is given. Such swings need the model's uniform layer, and may not be real.", "rev-vdW-DF2": 673.0, "r²SCAN+rVV10": 723.0, "optB88-vdW": 648.0}, {"member": "N2H4", "note": "None up to 923 K in RPBE. With shared crowding, 748 K. The cycles already deposit from 648 K in optB88-vdW (solid C), and only the favouring of that solid keeps this from counting. How much of it would form wasn't calculated. At 400 °C rev-vdW-DF2 favours solid C after Rh(C2H4)2(acac), by 0.66 eV an atom. The model keeps such atoms on top, for another dose to remove, so a real film may be less pure, or that solid. The precursor's carbon has no sink in the model's main runs, so any that stays shuts the face, and limits the growth by assumption. A lack of deposition by the precursor alone, or a window's upper end, is therefore no sign that it's stable. In the other limit, if its carbon can also become graphite with no barrier, which may be too easy, the precursor alone first goes on depositing at 175 °C in rev-vdW-DF2. Only bare C atoms and chains become graphite, so any other fragments can jam the face, and delay that by over 100 K.", "rev-vdW-DF2": 648.0, "r²SCAN+rVV10": 698.0, "optB88-vdW": 698.0}, {"member": "NH3", "note": "None up to 923 K in RPBE. With shared crowding, 823 K. The cycles already deposit from 723 K in optB88-vdW (solid C), and only the favouring of that solid keeps this from counting. How much of it would form wasn't calculated. At 450 °C rev-vdW-DF2 favours solid C after Rh(C2H4)2(acac), by 0.64 eV an atom. The model keeps such atoms on top, for another dose to remove, so a real film may be less pure, or that solid. The precursor's carbon has no sink in the model's main runs, so any that stays shuts the face, and limits the growth by assumption. A lack of deposition by the precursor alone, or a window's upper end, is therefore no sign that it's stable. In the other limit, if its carbon can also become graphite with no barrier, which may be too easy, the precursor alone first goes on depositing at 175 °C in rev-vdW-DF2. Only bare C atoms and chains become graphite, so any other fragments can jam the face, and delay that by over 100 K. Near or below the simulated amounts of N*, DFT's layers rebuild the face or react, so their saturation is unsure, and a real face may go on reacting.", "rev-vdW-DF2": 723.0, "r²SCAN+rVV10": 748.0, "optB88-vdW": 773.0}, {"member": "O2", "note": "None up to 923 K in RPBE. With shared crowding, 748 K. The cycles already deposit from 348 K in r²SCAN+rVV10 (solid Rh2O3), and only the favouring of that solid keeps this from counting. How much of it would form wasn't calculated. At 250 °C rev-vdW-DF2 favours solid C after Rh(C2H4)2(acac), by 0.66 eV an atom; and RhO2 after O2, by 0.48 eV an atom. The model keeps such atoms on top, for another dose to remove, so a real film may be less pure, or that solid. The precursor's carbon has no sink in the model's main runs, so any that stays shuts the face, and limits the growth by assumption. A lack of deposition by the precursor alone, or a window's upper end, is therefore no sign that it's stable. In the other limit, if its carbon can also become graphite with no barrier, which may be too easy, the precursor alone first goes on depositing at 175 °C in rev-vdW-DF2. Only bare C atoms and chains become graphite, so any other fragments can jam the face, and delay that by over 100 K. RhO2 leaves as fast as its vapour pressure in the model allows at 350 to 425 °C in RPBE. That rate is an upper bound, and the pressure can be several powers of ten off, so any etching, onset or end of growth there is unsure. Up to 400 °C the film is etched as RhO2 in only some functionals (375 to 400 °C in RPBE), so that may be their error. At 375 °C that gas's vapour pressure is about 1e-17 Pa in rev-vdW-DF2, 1e-23 Pa in r²SCAN+rVV10, 1e-18 Pa in optB88-vdW and 1e-5 Pa in RPBE. Near or below the simulated amounts of O*, DFT's layers rebuild the face or react, so their saturation is unsure, and a real face may go on reacting.", "rev-vdW-DF2": 348.0, "r²SCAN+rVV10": 373.0, "optB88-vdW": 373.0}, {"member": "O2 and then H2", "note": "None up to 923 K in RPBE. With shared crowding, 373 K. At 250 °C rev-vdW-DF2 favours solid C after Rh(C2H4)2(acac), by 0.66 eV an atom; and RhO2 after O2, by 0.48 eV an atom. The model keeps such atoms on top, for another dose to remove, so a real film may be less pure, or that solid. The precursor's carbon has no sink in the model's main runs, so any that stays shuts the face, and limits the growth by assumption. A lack of deposition by the precursor alone, or a window's upper end, is therefore no sign that it's stable. In the other limit, if its carbon can also become graphite with no barrier, which may be too easy, the precursor alone first goes on depositing at 175 °C in rev-vdW-DF2. Only bare C atoms and chains become graphite, so any other fragments can jam the face, and delay that by over 100 K. RhO2 leaves as fast as its vapour pressure in the model allows at 350 to 425 °C in RPBE. That rate is an upper bound, and the pressure can be several powers of ten off, so any etching, onset or end of growth there is unsure. Up to 400 °C the film is etched as RhO2 in only some functionals (375 to 400 °C in RPBE), so that may be their error. At 375 °C that gas's vapour pressure is about 1e-17 Pa in rev-vdW-DF2, 1e-23 Pa in r²SCAN+rVV10, 1e-18 Pa in optB88-vdW and 1e-5 Pa in RPBE. Near or below the simulated amounts of O*, DFT's layers rebuild the face or react, so their saturation is unsure, and a real face may go on reacting.", "rev-vdW-DF2": 348.0, "r²SCAN+rVV10": 348.0, "optB88-vdW": 373.0}, {"member": "O3", "note": "None up to 923 K in RPBE. With shared crowding, 748 K. The cycles already deposit from 348 K in r²SCAN+rVV10 (solid Rh2O3), and only the favouring of that solid keeps this from counting. How much of it would form wasn't calculated. At 250 °C rev-vdW-DF2 favours solid C after Rh(C2H4)2(acac), by 0.66 eV an atom; and RhO2 after O3, by 0.48 eV an atom. The model keeps such atoms on top, for another dose to remove, so a real film may be less pure, or that solid. The precursor's carbon has no sink in the model's main runs, so any that stays shuts the face, and limits the growth by assumption. A lack of deposition by the precursor alone, or a window's upper end, is therefore no sign that it's stable. In the other limit, if its carbon can also become graphite with no barrier, which may be too easy, the precursor alone first goes on depositing at 175 °C in rev-vdW-DF2. Only bare C atoms and chains become graphite, so any other fragments can jam the face, and delay that by over 100 K. RhO2 leaves as fast as its vapour pressure in the model allows at 350 to 450 °C in RPBE. That rate is an upper bound, and the pressure can be several powers of ten off, so any etching, onset or end of growth there is unsure. Up to 400 °C the film is etched as RhO2 in only some functionals (375 to 400 °C in RPBE), so that may be their error. At 375 °C that gas's vapour pressure is about 1e-17 Pa in rev-vdW-DF2, 1e-23 Pa in r²SCAN+rVV10, 1e-18 Pa in optB88-vdW and 1e-5 Pa in RPBE. Near or below the simulated amounts of O*, DFT's layers rebuild the face or react, so their saturation is unsure, and a real face may go on reacting.", "rev-vdW-DF2": 348.0, "r²SCAN+rVV10": 373.0, "optB88-vdW": 373.0}, {"member": "O3 and then H2", "note": "None up to 923 K in RPBE. With shared crowding, 373 K. At 250 °C rev-vdW-DF2 favours solid C after Rh(C2H4)2(acac), by 0.66 eV an atom; and RhO2 after O3, by 0.48 eV an atom. The model keeps such atoms on top, for another dose to remove, so a real film may be less pure, or that solid. The precursor's carbon has no sink in the model's main runs, so any that stays shuts the face, and limits the growth by assumption. A lack of deposition by the precursor alone, or a window's upper end, is therefore no sign that it's stable. In the other limit, if its carbon can also become graphite with no barrier, which may be too easy, the precursor alone first goes on depositing at 175 °C in rev-vdW-DF2. Only bare C atoms and chains become graphite, so any other fragments can jam the face, and delay that by over 100 K. RhO2 leaves as fast as its vapour pressure in the model allows at 350 to 450 °C in RPBE. That rate is an upper bound, and the pressure can be several powers of ten off, so any etching, onset or end of growth there is unsure. Up to 400 °C the film is etched as RhO2 in only some functionals (375 to 400 °C in RPBE), so that may be their error. At 375 °C that gas's vapour pressure is about 1e-17 Pa in rev-vdW-DF2, 1e-23 Pa in r²SCAN+rVV10, 1e-18 Pa in optB88-vdW and 1e-5 Pa in RPBE. Near or below the simulated amounts of O*, DFT's layers rebuild the face or react, so their saturation is unsure, and a real face may go on reacting.", "rev-vdW-DF2": 348.0, "r²SCAN+rVV10": 348.0, "optB88-vdW": 373.0}, {"member": "Si2H6", "note": "None up to 923 K in rev-vdW-DF2, r²SCAN+rVV10, optB88-vdW and RPBE. The precursor's carbon has no sink in the model's main runs, so any that stays shuts the face, and limits the growth by assumption. A lack of deposition by the precursor alone, or a window's upper end, is therefore no sign that it's stable. In the other limit, if its carbon can also become graphite with no barrier, which may be too easy, the precursor alone first goes on depositing at 175 °C in rev-vdW-DF2. Only bare C atoms and chains become graphite, so any other fragments can jam the face, and delay that by over 100 K."}, {"member": "SiH4", "note": "None up to 923 K in rev-vdW-DF2, r²SCAN+rVV10, optB88-vdW and RPBE. The precursor's carbon has no sink in the model's main runs, so any that stays shuts the face, and limits the growth by assumption. A lack of deposition by the precursor alone, or a window's upper end, is therefore no sign that it's stable. In the other limit, if its carbon can also become graphite with no barrier, which may be too easy, the precursor alone first goes on depositing at 175 °C in rev-vdW-DF2. Only bare C atoms and chains become graphite, so any other fragments can jam the face, and delay that by over 100 K."}], "agreement": {"margin": 25.0, "all methods": {"on_each_member's_sign": {"agree": 9, "disagree": 0}, "on_each_pair's_order": {"agree": 27, "disagree": 0, "too_close_to_tell": 9}}, "r²SCAN+rVV10 against rev-vdW-DF2": {"on_each_member's_sign": {"agree": 9, "disagree": 0}, "on_each_pair's_order": {"agree": 27, "disagree": 0, "too_close_to_tell": 9}, "mean_difference": 19.4, "mean_absolute_difference_as_percent_of_the_mean_size": 5.1, "mean_absolute_difference_in_changes_between_members_as_percent_of_their_mean_size": 15.5}, "optB88-vdW against rev-vdW-DF2": {"on_each_member's_sign": {"agree": 8, "disagree": 0}, "on_each_pair's_order": {"agree": 21, "disagree": 0, "too_close_to_tell": 7}, "mean_difference": 18.8, "mean_absolute_difference_as_percent_of_the_mean_size": 6.4, "mean_absolute_difference_in_changes_between_members_as_percent_of_their_mean_size": 17.0}}}, {"quantity": "the width of the film's window of self-limited growth up to 400 °C, in K (25 for each temperature in it)", "methods_and_checks": ["Our own mean-field simulations of thermal ALD on one face of the film, every 25 °C from 50 to 650 °C, with rate constants from plane-wave DFT: rev-vdW-DF2's structures and vibrations, and each functional's single points. Doses are 10 Pa of the precursor for 2 s and 100 Pa of each co-reactant for 10 s. optB88-vdW is close kin to rev-vdW-DF2, and RPBE has no dispersion, which can give a molecule a false barrier to landing. The model has only the film's own surface and buries free carbon only where a quantity says so, so it can miss the decomposition that ends a real window. It assumes that by-products never return, so that an uphill cycle can run, that a dose of Si or B limits itself, and that just one layer of a compound film can react in a cycle, and mixes freely. It also assumes that H and a co-reactant's own species don't crowd the precursor's, though in DFT's layers they do. Many windows rest on that, so a note gives rev-vdW-DF2's value with shared crowding where it differs. Each cycle has its own list of steps, whose choice can change a carbon-bearing precursor's growth hundreds of times, and decide whether there is any. A full layer can jam, since a step's products need their whole size in it, which can give a false lack of growth. Growth can be very sensitive to those sizes: making one residue 7% smaller cut one cycle's a hundredfold, and giving fragments that differ only in H their own sizes, in place of one, moved some onsets by over 200 K, in several functionals alike. Growth counts as the film's where it's near its composition, the precursor doesn't go on depositing with its residues, and no one foreign solid stays favoured, with over one atom a nm² of its foreign elements on the face, through all the doses (in unlimited growth, the precursor's) of the last cycle, or of most of the last ones where they swing. One usually is after some dose, so a real film may be impure. Growth doesn't count as self-limited where a longer dose of the precursor, or of a co-reactant with Al or Zn, was found to raise the deposit steeply, to several layers. All four functionals put every checked deposition from a halide, a carbonyl or RuO4 too far uphill, by about half of its enthalpy's mean size, so a lack of growth, or etching, may be false even where they agree. This model missed our pass mark against published processes (70% of each outcome right, and temperatures within 50 K, better than guessing their median and 75% in order). So did an earlier version, whose cases guided its changes. It ran at its own doses, on flat faces, and is fitted to no case, but wasn't built blind to any. Growth counted, self-limited or not, at any temperature that the paper tried, unless one foreign solid stayed favoured. The figures are rev-vdW-DF2's. Its new cases are too few for a pass. Of 6 processes that grew the metal, it grew it in 3, but all of those are just old cases with one more dose. In 6 that grew an oxide or a nitride, it grew no metal, but nothing else either. For 7 precursors, its temperatures of decomposition were a mean 219 K from the published ones (42% of the absolute temperature; +162 K with its sign), or 120 K (23%; +40 K) if their carbon can become graphite, against 85 K for guessing their median. Many of the published ones are only upper bounds, and one is disputed. On the old cases, which are no test of the changes, it grew the metal in 19 of the 24 that did (RPBE in 4, and rev-vdW-DF2 in 2 if every adsorbate crowds every other), and wrongly in 3 of the 11 that didn't. It was off by 78 K (16%; +58 K) in 18 lowest reported temperatures of growth, against 47 K for guessing, and by 267 K (50%; +255 K) in 8 of decomposition, or 126 K (24%; +37 K) with graphite, against 86 K. Temperatures outside 50 to 650 °C count as those ends, and without graphite 9 of the 15 precursors didn't decompose below 650 °C. Most of the processes that grew the metal burn the ligands of Ru, Rh or Ir, and none confirms the model's growth from a chloride, or of a silicide or an aluminide. The model also missed our pass mark on published processes for Co, Cu, Ni, Pt, W and four nitrides, with no silicide or aluminide among them. They were listed beforehand, but the model was then changed after runs on closely related cycles, and a few weren't calculated. In rev-vdW-DF2 it grew the metal in 13 of 15 that did (7 if every adsorbate crowds every other, and 4 in RPBE), though two of those were only a Cu precursor's own decomposition. The count stayed at 13 until more of nitrogen's steps were added, which made it 14, but that came after these results had been seen, so the gain is no test. It grew the metal in just 2 of 12 more that had been set aside as poorer tests. It grew a conducting nitride in 2 of 10 that did, and only from 450 °C. Of 28 that gave an oxide, another nitride or nothing, it wrongly grew the conductor in 11 (4 with that crowding), and nothing in 14. With O₂ or O₃ as the only co-reactant, all 12 processes of Co, Cu, Ni and W really gave oxides, but it gave the metal in 7. It was off by a mean 122 K (23% of the absolute temperature; +89 K with its sign) in 11 lowest reported temperatures of growth, most of all on the nitrides, against 79 K for guessing their median. In 11 temperatures of decomposition, many only bounds and none on Cu or Ni, it was off by 264 K (51%; +264 K), or 135 K (26%; +84 K) with graphite, against 66 K. Those figures count as 650 °C the 2 that didn't grow below that, and the 7 that didn't decompose (1 with graphite)."], "members": [{"member": "Al(CH3)3", "note": "The precursor's carbon has no sink in the model's main runs, so any that stays shuts the face, and limits the growth by assumption. A lack of deposition by the precursor alone, or a window's upper end, is therefore no sign that it's stable. In the other limit, if its carbon can also become graphite with no barrier, which may be too easy, the precursor alone first goes on depositing at 175 °C in rev-vdW-DF2. Only bare C atoms and chains become graphite, so any other fragments can jam the face, and delay that by over 100 K. Near or below the simulated amounts of C*, DFT's layers rebuild the face or react, so their saturation is unsure, and a real face may go on reacting.", "rev-vdW-DF2": 0.0, "r²SCAN+rVV10": 0.0, "optB88-vdW": 0.0, "RPBE": 0.0}, {"member": "B2H6", "note": "The precursor's carbon has no sink in the model's main runs, so any that stays shuts the face, and limits the growth by assumption. A lack of deposition by the precursor alone, or a window's upper end, is therefore no sign that it's stable. In the other limit, if its carbon can also become graphite with no barrier, which may be too easy, the precursor alone first goes on depositing at 175 °C in rev-vdW-DF2. Only bare C atoms and chains become graphite, so any other fragments can jam the face, and delay that by over 100 K. Near or below the simulated amounts of B*, DFT's layers rebuild the face or react, so their saturation is unsure, and a real face may go on reacting.", "rev-vdW-DF2": 0.0, "r²SCAN+rVV10": 0.0, "optB88-vdW": 0.0, "RPBE": 0.0}, {"member": "CH3OH", "note": "The precursor's carbon has no sink in the model's main runs, so any that stays shuts the face, and limits the growth by assumption. A lack of deposition by the precursor alone, or a window's upper end, is therefore no sign that it's stable. In the other limit, if its carbon can also become graphite with no barrier, which may be too easy, the precursor alone first goes on depositing at 175 °C in rev-vdW-DF2. Only bare C atoms and chains become graphite, so any other fragments can jam the face, and delay that by over 100 K.", "rev-vdW-DF2": 0.0, "r²SCAN+rVV10": 0.0, "optB88-vdW": 0.0, "RPBE": 0.0}, {"member": "H2", "note": "With shared crowding, 0 K. The precursor's own deposition leaves 0 K of rev-vdW-DF2's window if its carbon can also become graphite with no barrier. At 275 °C rev-vdW-DF2 favours solid C after Rh(C2H4)2(acac), by 0.66 eV an atom. The model keeps such atoms on top, for another dose to remove, so a real film may be less pure, or that solid. The precursor's carbon has no sink in the model's main runs, so any that stays shuts the face, and limits the growth by assumption. A lack of deposition by the precursor alone, or a window's upper end, is therefore no sign that it's stable. In the other limit, if its carbon can also become graphite with no barrier, which may be too easy, the precursor alone first goes on depositing at 175 °C in rev-vdW-DF2. Only bare C atoms and chains become graphite, so any other fragments can jam the face, and delay that by over 100 K.", "rev-vdW-DF2": 100.0, "r²SCAN+rVV10": 225.0, "optB88-vdW": 0.0, "RPBE": 0.0}, {"member": "H2O", "note": "With shared crowding, 0 K. The precursor's own deposition leaves 0 K of rev-vdW-DF2's window if its carbon can also become graphite with no barrier. At 325 °C rev-vdW-DF2 favours solid C after Rh(C2H4)2(acac), by 0.66 eV an atom. The model keeps such atoms on top, for another dose to remove, so a real film may be less pure, or that solid. The precursor's carbon has no sink in the model's main runs, so any that stays shuts the face, and limits the growth by assumption. A lack of deposition by the precursor alone, or a window's upper end, is therefore no sign that it's stable. In the other limit, if its carbon can also become graphite with no barrier, which may be too easy, the precursor alone first goes on depositing at 175 °C in rev-vdW-DF2. Only bare C atoms and chains become graphite, so any other fragments can jam the face, and delay that by over 100 K. Near or below the simulated amounts of O*, DFT's layers rebuild the face or react, so their saturation is unsure, and a real face may go on reacting.", "rev-vdW-DF2": 200.0, "r²SCAN+rVV10": 175.0, "optB88-vdW": 225.0, "RPBE": 0.0}, {"member": "HCOOH", "note": "With shared crowding, 0 K. The precursor's own deposition leaves 0 K of rev-vdW-DF2's window if its carbon can also become graphite with no barrier. At 400 °C rev-vdW-DF2 favours solid C after Rh(C2H4)2(acac), by 0.67 eV an atom. The model keeps such atoms on top, for another dose to remove, so a real film may be less pure, or that solid. The precursor's carbon has no sink in the model's main runs, so any that stays shuts the face, and limits the growth by assumption. A lack of deposition by the precursor alone, or a window's upper end, is therefore no sign that it's stable. In the other limit, if its carbon can also become graphite with no barrier, which may be too easy, the precursor alone first goes on depositing at 175 °C in rev-vdW-DF2. Only bare C atoms and chains become graphite, so any other fragments can jam the face, and delay that by over 100 K. At 300 °C in optB88-vdW the cycles don't settle, but swing, and their mean is given. Such swings need the model's uniform layer, and may not be real.", "rev-vdW-DF2": 25.0, "r²SCAN+rVV10": 0.0, "optB88-vdW": 50.0, "RPBE": 0.0}, {"member": "N2H4", "note": "With shared crowding, 0 K. The precursor's own deposition leaves 0 K of rev-vdW-DF2's window if its carbon can also become graphite with no barrier. At 400 °C rev-vdW-DF2 favours solid C after Rh(C2H4)2(acac), by 0.66 eV an atom. The model keeps such atoms on top, for another dose to remove, so a real film may be less pure, or that solid. The precursor's carbon has no sink in the model's main runs, so any that stays shuts the face, and limits the growth by assumption. A lack of deposition by the precursor alone, or a window's upper end, is therefore no sign that it's stable. In the other limit, if its carbon can also become graphite with no barrier, which may be too easy, the precursor alone first goes on depositing at 175 °C in rev-vdW-DF2. Only bare C atoms and chains become graphite, so any other fragments can jam the face, and delay that by over 100 K.", "rev-vdW-DF2": 50.0, "r²SCAN+rVV10": 0.0, "optB88-vdW": 0.0, "RPBE": 0.0}, {"member": "NH3", "note": "The precursor's carbon has no sink in the model's main runs, so any that stays shuts the face, and limits the growth by assumption. A lack of deposition by the precursor alone, or a window's upper end, is therefore no sign that it's stable. In the other limit, if its carbon can also become graphite with no barrier, which may be too easy, the precursor alone first goes on depositing at 175 °C in rev-vdW-DF2. Only bare C atoms and chains become graphite, so any other fragments can jam the face, and delay that by over 100 K. Near or below the simulated amounts of N*, DFT's layers rebuild the face or react, so their saturation is unsure, and a real face may go on reacting.", "rev-vdW-DF2": 0.0, "r²SCAN+rVV10": 0.0, "optB88-vdW": 0.0, "RPBE": 0.0}, {"member": "O2", "note": "With shared crowding, 0 K. The precursor's own deposition leaves 100 K of rev-vdW-DF2's window if its carbon can also become graphite with no barrier. At 250 °C rev-vdW-DF2 favours solid C after Rh(C2H4)2(acac), by 0.66 eV an atom; and RhO2 after O2, by 0.48 eV an atom. The model keeps such atoms on top, for another dose to remove, so a real film may be less pure, or that solid. The precursor's carbon has no sink in the model's main runs, so any that stays shuts the face, and limits the growth by assumption. A lack of deposition by the precursor alone, or a window's upper end, is therefore no sign that it's stable. In the other limit, if its carbon can also become graphite with no barrier, which may be too easy, the precursor alone first goes on depositing at 175 °C in rev-vdW-DF2. Only bare C atoms and chains become graphite, so any other fragments can jam the face, and delay that by over 100 K. RhO2 leaves as fast as its vapour pressure in the model allows at 350 to 425 °C in RPBE. That rate is an upper bound, and the pressure can be several powers of ten off, so any etching, onset or end of growth there is unsure. Up to 400 °C the film is etched as RhO2 in only some functionals (375 to 400 °C in RPBE), so that may be their error. At 375 °C that gas's vapour pressure is about 1e-17 Pa in rev-vdW-DF2, 1e-23 Pa in r²SCAN+rVV10, 1e-18 Pa in optB88-vdW and 1e-5 Pa in RPBE. Near or below the simulated amounts of O*, DFT's layers rebuild the face or react, so their saturation is unsure, and a real face may go on reacting.", "rev-vdW-DF2": 350.0, "r²SCAN+rVV10": 325.0, "optB88-vdW": 325.0, "RPBE": 0.0}, {"member": "O2 and then H2", "note": "With shared crowding, 325 K. The precursor's own deposition leaves 100 K of rev-vdW-DF2's window if its carbon can also become graphite with no barrier. At 250 °C rev-vdW-DF2 favours solid C after Rh(C2H4)2(acac), by 0.66 eV an atom; and RhO2 after O2, by 0.48 eV an atom. The model keeps such atoms on top, for another dose to remove, so a real film may be less pure, or that solid. The precursor's carbon has no sink in the model's main runs, so any that stays shuts the face, and limits the growth by assumption. A lack of deposition by the precursor alone, or a window's upper end, is therefore no sign that it's stable. In the other limit, if its carbon can also become graphite with no barrier, which may be too easy, the precursor alone first goes on depositing at 175 °C in rev-vdW-DF2. Only bare C atoms and chains become graphite, so any other fragments can jam the face, and delay that by over 100 K. RhO2 leaves as fast as its vapour pressure in the model allows at 350 to 425 °C in RPBE. That rate is an upper bound, and the pressure can be several powers of ten off, so any etching, onset or end of growth there is unsure. Up to 400 °C the film is etched as RhO2 in only some functionals (375 to 400 °C in RPBE), so that may be their error. At 375 °C that gas's vapour pressure is about 1e-17 Pa in rev-vdW-DF2, 1e-23 Pa in r²SCAN+rVV10, 1e-18 Pa in optB88-vdW and 1e-5 Pa in RPBE. Near or below the simulated amounts of O*, DFT's layers rebuild the face or react, so their saturation is unsure, and a real face may go on reacting.", "rev-vdW-DF2": 350.0, "r²SCAN+rVV10": 350.0, "optB88-vdW": 325.0, "RPBE": 0.0}, {"member": "O3", "note": "With shared crowding, 0 K. The precursor's own deposition leaves 100 K of rev-vdW-DF2's window if its carbon can also become graphite with no barrier. At 250 °C rev-vdW-DF2 favours solid C after Rh(C2H4)2(acac), by 0.66 eV an atom; and RhO2 after O3, by 0.48 eV an atom. The model keeps such atoms on top, for another dose to remove, so a real film may be less pure, or that solid. The precursor's carbon has no sink in the model's main runs, so any that stays shuts the face, and limits the growth by assumption. A lack of deposition by the precursor alone, or a window's upper end, is therefore no sign that it's stable. In the other limit, if its carbon can also become graphite with no barrier, which may be too easy, the precursor alone first goes on depositing at 175 °C in rev-vdW-DF2. Only bare C atoms and chains become graphite, so any other fragments can jam the face, and delay that by over 100 K. RhO2 leaves as fast as its vapour pressure in the model allows at 350 to 450 °C in RPBE. That rate is an upper bound, and the pressure can be several powers of ten off, so any etching, onset or end of growth there is unsure. Up to 400 °C the film is etched as RhO2 in only some functionals (375 to 400 °C in RPBE), so that may be their error. At 375 °C that gas's vapour pressure is about 1e-17 Pa in rev-vdW-DF2, 1e-23 Pa in r²SCAN+rVV10, 1e-18 Pa in optB88-vdW and 1e-5 Pa in RPBE. Near or below the simulated amounts of O*, DFT's layers rebuild the face or react, so their saturation is unsure, and a real face may go on reacting.", "rev-vdW-DF2": 350.0, "r²SCAN+rVV10": 325.0, "optB88-vdW": 325.0, "RPBE": 0.0}, {"member": "O3 and then H2", "note": "With shared crowding, 325 K. The precursor's own deposition leaves 100 K of rev-vdW-DF2's window if its carbon can also become graphite with no barrier. At 250 °C rev-vdW-DF2 favours solid C after Rh(C2H4)2(acac), by 0.66 eV an atom; and RhO2 after O3, by 0.48 eV an atom. The model keeps such atoms on top, for another dose to remove, so a real film may be less pure, or that solid. The precursor's carbon has no sink in the model's main runs, so any that stays shuts the face, and limits the growth by assumption. A lack of deposition by the precursor alone, or a window's upper end, is therefore no sign that it's stable. In the other limit, if its carbon can also become graphite with no barrier, which may be too easy, the precursor alone first goes on depositing at 175 °C in rev-vdW-DF2. Only bare C atoms and chains become graphite, so any other fragments can jam the face, and delay that by over 100 K. RhO2 leaves as fast as its vapour pressure in the model allows at 350 to 450 °C in RPBE. That rate is an upper bound, and the pressure can be several powers of ten off, so any etching, onset or end of growth there is unsure. Up to 400 °C the film is etched as RhO2 in only some functionals (375 to 400 °C in RPBE), so that may be their error. At 375 °C that gas's vapour pressure is about 1e-17 Pa in rev-vdW-DF2, 1e-23 Pa in r²SCAN+rVV10, 1e-18 Pa in optB88-vdW and 1e-5 Pa in RPBE. Near or below the simulated amounts of O*, DFT's layers rebuild the face or react, so their saturation is unsure, and a real face may go on reacting.", "rev-vdW-DF2": 350.0, "r²SCAN+rVV10": 350.0, "optB88-vdW": 325.0, "RPBE": 0.0}, {"member": "Si2H6", "note": "The precursor's carbon has no sink in the model's main runs, so any that stays shuts the face, and limits the growth by assumption. A lack of deposition by the precursor alone, or a window's upper end, is therefore no sign that it's stable. In the other limit, if its carbon can also become graphite with no barrier, which may be too easy, the precursor alone first goes on depositing at 175 °C in rev-vdW-DF2. Only bare C atoms and chains become graphite, so any other fragments can jam the face, and delay that by over 100 K.", "rev-vdW-DF2": 0.0, "r²SCAN+rVV10": 0.0, "optB88-vdW": 0.0, "RPBE": 0.0}, {"member": "SiH4", "note": "The precursor's carbon has no sink in the model's main runs, so any that stays shuts the face, and limits the growth by assumption. A lack of deposition by the precursor alone, or a window's upper end, is therefore no sign that it's stable. In the other limit, if its carbon can also become graphite with no barrier, which may be too easy, the precursor alone first goes on depositing at 175 °C in rev-vdW-DF2. Only bare C atoms and chains become graphite, so any other fragments can jam the face, and delay that by over 100 K.", "rev-vdW-DF2": 0.0, "r²SCAN+rVV10": 0.0, "optB88-vdW": 0.0, "RPBE": 0.0}], "agreement": {"margin": 25.0, "all methods but RPBE": {"on_each_member's_sign": {"agree": 5, "disagree": 0, "too_close_to_tell": 9}, "on_each_pair's_order": {"agree": 48, "disagree": 2, "too_close_to_tell": 41}}, "all methods": {"on_each_member's_sign": {"agree": 0, "disagree": 0, "too_close_to_tell": 14}, "on_each_pair's_order": {"agree": 0, "disagree": 2, "too_close_to_tell": 89}}, "r²SCAN+rVV10 against rev-vdW-DF2": {"on_each_member's_sign": {"agree": 6, "disagree": 0, "too_close_to_tell": 8}, "on_each_pair's_order": {"agree": 56, "disagree": 1, "too_close_to_tell": 34}, "mean_difference": -1.79, "mean_absolute_difference_as_percent_of_the_mean_size": 15.5, "mean_absolute_difference_in_changes_between_members_as_percent_of_their_mean_size": 20.1}, "optB88-vdW against rev-vdW-DF2": {"on_each_member's_sign": {"agree": 5, "disagree": 0, "too_close_to_tell": 9}, "on_each_pair's_order": {"agree": 49, "disagree": 1, "too_close_to_tell": 41}, "mean_difference": -14.3, "mean_absolute_difference_as_percent_of_the_mean_size": 16.9, "mean_absolute_difference_in_changes_between_members_as_percent_of_their_mean_size": 19.9}, "RPBE against rev-vdW-DF2": {"on_each_member's_sign": {"agree": 0, "disagree": 0, "too_close_to_tell": 14}, "on_each_pair's_order": {"agree": 0, "disagree": 0, "too_close_to_tell": 91}, "mean_difference": -127.0, "mean_absolute_difference_as_percent_of_the_mean_size": 100.0, "mean_absolute_difference_in_changes_between_members_as_percent_of_their_mean_size": 100.0}}}]}